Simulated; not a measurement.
{"property": "nucleation of a metal on a surface: a small cluster, flat against heaped", "metal": "Zn", "atoms": 5, "substrate": "bare RuAl(110)", "series": ["Zn clusters on bare RuAl(110), by the number of atoms", "Clusters of 5 atoms on bare RuAl(110), by the metal", "Clusters of 5 Zn atoms, by the substrate"], "slab": "The slab was cut from the bulk crystal, with 4 atomic layers. The lowest 2 are held at the bulk's places. Its cell has 64 atoms. In r²SCAN+rVV10 this slab is slightly lower with weak magnetic moments, which may be an artefact of the functional.", "method": "Plane-wave PAW DFT, with a dipole correction, a 3×3 k-mesh and 0.15 eV of Gaussian smearing, from which the energies are extrapolated to none. PBEsol (cutoff 420 eV) chose the structures. r²SCAN+rVV10 (450 eV) and RPBE (420 eV) relaxed those again wherever they give a value, with no wider search. All are on r²SCAN+rVV10's lattice. In the DFT code each final energy had a search for lower electronic states with collinear spins, which doesn't try every magnetic order. There is no spin–orbit, zero-point or thermal term, and no vibrations were calculated. The free atom is in each method's lowest state, which needn't be the real atom's.", "search": "The learned potentials PET-MAD-S v1.6.0 and PET-OMat-S v1.0.0 (with D3) and a third one relaxed 470 random, grown and altered starts, and any that split or came within 4.3 Å of its periodic image was dropped. PBEsol at 420 eV on a 2×2 k-mesh shifted off Γ began to relax 15 of their low structures, and went on with 3, of which 2 had the full settings. A potential also chose some of the relaxations' steps, but every structure here ends on DFT's own forces (at most 0.06 eV/Å, or 0.08 in the other relaxed methods).", "definitions": "A cluster is heaped if an atom sits on top of others, or stands over 1.2 Å above one and clearly further from the slab, so an upright one counts. Any other is called flat, and can be tilted, puckered or even three-dimensional. Either may be a saddle. One under which a bond of the slab has parted counts apart, as reacted. Reactions, alloying and defects weren't searched for. But for their difference, the energies are of the lower of flat and heaped, and a positive binding is a gain.", "known_errors": "This method missed our own marks against measurements. In r²SCAN+rVV10, dimers' binding on metals had a median error of 47% (0.09 eV; always guessing the measured median gives 34%), too strong in 6 of 14, with the right sign in 10 of 11 changes over 0.1 eV. Lone atoms' binding, nearly all on metals, had a median error of 26% (0.53 eV; always guessing the measured median gives 15%), too strong in 21 of 26, with the right sign in 48 of 62 changes over 0.1 eV. Whether the flat cluster of six is the lower gave the observed wetting in 50 of 59 pairs, and wrongly said 'wets' in 9 and 'does not wet' in 0, while guessing that metals alone are wetted gets 50. No nitride, silica or passivated face was among these. A search of twice the effort from another seed, on 25 random pairs of this sort, ended over 0.1 eV lower for 8 of 129 structures and as much higher for 1 (by at most 1.2 eV, or 11% of that one's binding against free atoms). It found 6 forms that the first hadn't, and missed 3. With a denser mesh (and a metal one layer thicker) or a wider sheet, the binding per atom of 12 clusters of four against free atoms moved by at most 0.09 eV (2%). Heaped less flat moved by at most 0.11 eV (10% of its mean size), but for one case whose new search missed the lowest heap, by 2.0 eV.", "doubts": ["Some of these results are doubtful; see the notes after them."], "energies_eV": {"heaped less flat, for the whole cluster (positive if flat is lower)": {"PBEsol": 1.33, "r²SCAN+rVV10": 1.32, "RPBE": 1.18}, "binding per atom, against lone adatoms": {"PBEsol": 0.12, "r²SCAN+rVV10": 0.17, "RPBE": 0.07}, "binding of the last atom, against a lone adatom": {"PBEsol": 0.31, "r²SCAN+rVV10": 0.38, "RPBE": 0.26}, "energy per atom over the bulk metal": {"PBEsol": -0.48, "r²SCAN+rVV10": -0.48, "RPBE": -0.51}, "binding per atom, against free atoms": {"PBEsol": 2.06, "r²SCAN+rVV10": 2.16, "RPBE": 1.25}, "binding against two clusters, of 3 and 2 atoms": {"PBEsol": -0.11, "r²SCAN+rVV10": 0.01, "RPBE": -0.18}}, "agreement_on_the_sign": {"heaped less flat, for the whole cluster (positive if flat is lower)": "all 3 methods agree", "binding per atom, against lone adatoms": "all 3 methods agree"}, "structures_in_PBEsol": {"surface_cell_ang": [[11.91, 0.0], [-5.95, 8.42]], "flat": {"shape": "planar", "raised_atoms": 0, "distances_between_neighbours_ang": [2.58, 2.58, 2.84, 2.84], "each_atom's_nearest_in_the_slab_ang": ["Ru 2.46, Ru 2.51", "Ru 2.46, Ru 2.51", "Ru 2.44, Ru 2.49", "Ru 2.44, Ru 2.49", "Al 2.52, Al 2.64, Ru 2.68, Ru 2.68"], "heights_over_the_clean_slab's_highest_atom_but_H_ang": [1.99, 1.99, 1.95, 1.95, 1.9], "largest_move_of_a_slab_atom_but_H_ang": 0.19, "bader_charge_e": 0.27, "atoms'_Hirshfeld_moments_muB": [0.0, 0.0, 0.0, 0.0, 0.0], "moment_of_the_cell_muB": 0.0, "work_function_eV": 4.12, "binding_within_the_cluster_lifted_off_and_frozen_eV": 0.79, "binding_of_that_frozen_cluster_to_the_slab_eV": 9.51, "distance_to_its_periodic_image_ang": 5.4, "atoms_from_its_middle_ang": ["Zn -0.79 -1.94 0.03", "Zn -0.79 1.94 0.03", "Zn 2.04 2.08 -0.01", "Zn 2.04 -2.08 -0.01", "Zn -2.50 0.00 -0.05"], "nearest_slab_atoms_ang": ["Ru 0.61 2.13 -1.98", "Ru 0.61 -2.13 -1.98", "Ru 3.62 -2.12 -1.93", "Ru 3.62 2.12 -1.93", "Ru -2.46 2.01 -1.83", "Ru -2.46 -2.00 -1.83", "Al -4.05 0.00 -2.03", "Al -0.82 0.00 -2.09", "Al 2.12 0.00 -1.98", "Al 2.11 -4.25 -1.93", "Al 2.11 4.25 -1.93", "Al -0.96 4.15 -1.93", "Al -0.96 -4.14 -1.93"]}, "heaped": {"shape": "three-dimensional", "raised_atoms": 1, "distances_between_neighbours_ang": [2.48, 2.48, 2.58, 2.58, 2.69, 2.69, 2.69, 2.69], "each_atom's_nearest_in_the_slab_ang": ["Al 2.45, Ru 2.74, Ru 2.74, Al 2.74", "Ru 2.48, Ru 2.48", "Al 2.45, Ru 2.73, Ru 2.74, Al 2.74", "Al 3.79", "Ru 2.48, Ru 2.48"], "heights_over_the_clean_slab's_highest_atom_but_H_ang": [1.91, 2.01, 1.91, 3.62, 2.01], "largest_move_of_a_slab_atom_but_H_ang": 0.21, "bader_charge_e": -0.01, "atoms'_Hirshfeld_moments_muB": [0.0, 0.0, 0.0, 0.0, 0.0], "moment_of_the_cell_muB": 0.0, "work_function_eV": 4.08, "binding_within_the_cluster_lifted_off_and_frozen_eV": 1.34, "binding_of_that_frozen_cluster_to_the_slab_eV": 7.64, "distance_to_its_periodic_image_ang": 7.4, "atoms_from_its_middle_ang": ["Zn 1.79 0.00 -0.38", "Zn 0.00 2.01 -0.28", "Zn -1.79 0.00 -0.38", "Zn 0.00 0.00 1.33", "Zn 0.00 -2.01 -0.28"], "nearest_slab_atoms_ang": ["Al 3.13 0.00 -2.44", "Al -3.13 0.00 -2.44", "Ru 1.59 2.04 -2.19", "Ru -1.59 2.04 -2.20", "Ru 1.59 -2.04 -2.20", "Ru -1.59 -2.04 -2.19", "Al 0.00 0.00 -2.46", "Al 0.00 -4.11 -2.25", "Al 0.00 4.11 -2.25"]}}, "lone_adatom": {"binding_against_the_free_atom_eV": {"PBEsol": 1.94, "r²SCAN+rVV10": 1.99, "RPBE": 1.17}, "in_PBEsol": {"each_atom's_nearest_in_the_slab_ang": ["Ru 2.47, Ru 2.47"], "heights_over_the_clean_slab's_highest_atom_but_H_ang": [1.94], "largest_move_of_a_slab_atom_but_H_ang": 0.05, "bader_charge_e": 0.11, "atoms'_Hirshfeld_moments_muB": [0.0], "moment_of_the_cell_muB": 0.0, "work_function_eV": 4.55}}, "free_atom's_unpaired_electrons": {"PBEsol": 0.0, "r²SCAN+rVV10": 0.0, "RPBE": 0.0}, "bulk_metal_cohesive_energy_eV": {"PBEsol": 1.58, "r²SCAN+rVV10": 1.69, "RPBE": 0.74}, "clean_slab_in_PBEsol": {"work_function_eV": 4.78}, "other_runs": "Those of the lone adatom, the clean slab and the other references are in this pair's record of two atoms, and each smaller cluster's in its own.", "notes_on_the_results": {"doubts": ["With 4 Zn a learned potential gave a lower structure that came too near its periodic image, such as an endless chain, so a larger cell may hold a lower and longer shape.", "The program questioned the state or energy of the lone adatom in r²SCAN+rVV10 (lower_energy_magnetic_state) and the clean slab in r²SCAN+rVV10 (lower_energy_magnetic_state).", "The clean slab is magnetic in r²SCAN+rVV10, which may be an artefact, and the energies there include whatever of that magnetism the metal quenches."]}, "run_times": ["relaxations with a learned potential, and not DFT, 5 runs (69 atoms): 2 to 14 s each on one shared H100.", "search for a cluster's structures on the learned potential PET-MAD-S v1.6.0 (69 atoms): 395 s on 8 vCPUs (AMD EPYC).", "search for a cluster's structures on the learned potential PET-OMat-S v1.0.0 (69 atoms): 268 s on 8 vCPUs (AMD EPYC).", "PBEsol points of a first look at a cluster, in the DFT code, 6 runs (69 atoms): 9 to 16 s each on one H100.", "PBEsol points of a first look at a cluster (first steps chosen on PET-OMat-S v1.0.0, corrected to them), in the DFT code, 5 runs (69 atoms): 15 to 20 s each on one H100.", "PBEsol points of a first look at a cluster (first steps chosen on PET-MAD-S v1.6.0, corrected to them), in the DFT code, 4 runs (69 atoms): 16 to 22 s each on one H100.", "PBEsol points that relax a cluster, with the search for lower states (first steps chosen on PET-MAD-S v1.6.0, corrected to them), in the DFT code, 2 runs (69 atoms): 24 to 27 s each on one H100.", "r²SCAN+rVV10 points that relax a cluster, with the search for lower states (first steps chosen on PET-MAD-S v1.6.0, corrected to them), in the DFT code, 2 runs (69 atoms): 32 to 57 s each on one H100.", "RPBE points that relax a cluster, with the search for lower states (first steps chosen on PET-MAD-S v1.6.0, corrected to them), in the DFT code, 2 runs (69 atoms): 27 s each on one H100.", "PBEsol single points of a cluster lifted off its slab, with the search for lower states, in the DFT code, 2 runs (5 atoms): 8 to 9 s each on one H100."]}